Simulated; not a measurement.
{"reaction": "GaF3 + Al(C2H5)3 → Ga(C2H5)F2 + Al(C2H5)2F", "what": "Exchange of ligands in the gas: F on Ga changes places with C2H5 on the Al of Al(C2H5)3.", "about": "One reaction of two uncharged molecules in the gas. The first is a precursor for atomic layer or chemical vapour deposition, a fragment of one or the product of its earlier exchanges, and the other a co-reactant, etchant, by-product or radical that it may meet. Such reactions run where doses overlap, and are only analogues of those on a surface. The reaction was listed by rule, so the same pair may react faster in another way, and its molecules may never have been made. Each is taken as a monomer, though some, such as BH3 and many of Al's, dimerise. Formulas show which atoms are joined, and no multiple bonds.", "method": {"program": "PySCF 2.15.1, in Gaussian basis sets with density fitting. Elements beyond Kr have scalar-relativistic core potentials, and lighter ones no relativity.", "search": "The learned potential OrbMol-v2 searched each molecule's shapes, conformers and spins. It sought the path from random guesses with the bonds half made, and by drawing the free molecules together, and followed each saddle down on both sides. Isomers of one complex are taken to interconvert freely.", "structures": "The lowest few forms of each molecule and the lowest path's saddles were relaxed in ωB97X-D3(BJ), in def2-TZVP with def2-SVP on C and H. So were that path's intermediates, and the reactants' complex and the deepest one where the potential binds them by over 34 kJ/mol, in one whole spin. That functional also gave the harmonic vibrations (by finite differences), the dipoles, the Mayer bond orders and the Hirshfeld charges, whose free atoms are spherical, spin-restricted Hartree–Fock ones.", "energies": "Single points on those structures in def2-TZVPD, with no counterpoise correction. ωB97M-V is the main method, and each molecule has the spin that is lowest in it. Open shells are unrestricted, and so is a singlet saddle, pair's complex or molecule with a partly filled d shell, where ωB97X-D3(BJ) finds that lower. Those states were tested for stability only in that functional, from which the others start. The d⁰ molecules of Cr, Ru and Os were tested too, unless a doubt says otherwise, but are taken as open shells only where all four functionals prefer that by 8 kJ/mol or more, since exact exchange favours it. Other singlet molecules are restricted and untested. r²SCAN has no exact exchange, and usually puts barriers too low. Spin–orbit coupling is left out, but for the levels of free O, OH and halogen atoms, which are from separate first-order PBE0 runs in our DFT code.", "CCSD(T)": "On restricted Hartree–Fock orbitals with a frozen core, in def2-TZVPP, plus MP2's change on going to def2-QZVPP. It isn't extrapolated to a complete basis. Transition metals' outer s and p shells, and the d shells of Ga to Br and In to I, are correlated in these valence bases with no counterpoise correction, which overbinds their saddles and complexes (by up to 26 kJ/mol, or 39%, in a few tests in MP2).", "thermal_terms": "Ideal gases at 1 bar, of rigid rotors with unscaled harmonic vibrations, each in one conformer. The entropy of modes under about 100 cm⁻¹ is damped by Grimme's formula. All the methods share these terms.", "rates": "Transition-state theory from the free reactants over each saddle, with Eckart's tunnelling. That is in series with their meeting, as hard spheres 5 Å across, and with the products' parting, by detailed balance with such a meeting (or for a single product, with its falling apart at kT/h). They're forward rates, in the limit of high pressure, with any complex in a steady state. An error of 10 kJ/mol changes one eightfold at 300 °C. The shared entropies' error can be tenfold too, and isn't in the spread."}, "known_errors": ["Against measurements on small molecules, ωB97M-V missed three of our five marks. Its reaction enthalpies are off by 7 kJ/mol on average (8%) in 27 cases with no transition metal, which passed, and by 20 (24%) in 14 with one, which missed. Its 16 rates of abstraction are off threefold on average, which passed. Its 12 other rates are off twentyfold, and their changes between like cases by 106%, which missed. The worst are its only two of transition metals: Ti(NMe2)4 with NH3 is ten million times too slow, for no known reason, and Fe(CO)4 with H2, which changes spin, 20,000 times too fast. Its 20 activation energies are off by 7 kJ/mol (42%), which missed. In that order CCSD(T), which lacks that Ti case, is off by 6%, 16%, elevenfold, eightfold and 21%. Four more cases have no calculated rate. Nearly all the rates are of silanes and germanes, and none is of Mo, W, Ru, Rh or Ir, nor of an exchange between centres, a silylation, an addition to an oxo or a transfer of O.", "In 47 random cases with a rate, most of them small, a separate search from other random starts gave one over ten times higher in 1 (2%), by 300,000 times, and over ten times lower in 2.", "DFT refines only the potential's lowest saddle for a stage, unless that fails. "], "molecules": {"GaF3": {"spin": "singlet", "reacting_bonds": ["Ga–F 1.73 Å, order 1.06"], "charges_e": ["Ga +0.83"], "dipole_D": 0.02, "symmetry_number": 6}, "Al(C2H5)3": {"spin": "singlet", "reacting_bonds": ["Al–C 1.96 Å, order 1.03"], "charges_e": ["Al +0.57"], "dipole_D": 0.0, "symmetry_number": 3}, "Ga(C2H5)F2": {"spin": "singlet", "reacting_bonds": ["Ga–C 1.94 Å, order 1.06"], "charges_e": ["Ga +0.67"], "dipole_D": 3.73, "symmetry_number": 1}, "Al(C2H5)2F": {"spin": "singlet", "reacting_bonds": ["Al–F 1.67 Å, order 1.06"], "charges_e": ["Al +0.63"], "dipole_D": 1.93, "symmetry_number": 1}}, "reaction_enthalpy_at_298_K_kJ_mol": {"ωB97M-V": -147.0, "PW6B95-D3(BJ)": -148.4, "PBE0-D3(BJ)": -144.7, "r²SCAN-D4": -146.6, "CCSD(T)": -149.3, "range": "4.6 kJ/mol, 3% of their mean size", "signs": "agree"}, "of_which_zero_point_kJ_mol": 3.9, "reaction_entropy_at_298_K_J_mol_K": 21.6, "ωB97M-V_reaction_free_energy_at_1_bar_kJ_mol": {"100 °C": -155.1, "200 °C": -157.2, "300 °C": -159.3, "400 °C": -161.3}, "paths": [{"whole_spin": "singlet", "tries": 76, "path": "The lowest found. A lower one may exist.", "stages": [{"no_barrier": "On the potential the free reactants can fall together into the products' complex with no barrier. ωB97X-D3(BJ) single points at 22 places on that approach, from +6 to -341 kJ/mol over those molecules in their lowest spins, show none over 4 kJ/mol, though one between two of them wouldn't show, and that functional and basis tend to bind more than ωB97M-V does."}], "lowest_complexes_found": [{"what": "the products' complex", "enthalpy_over_the_free_reactants_at_298_K_kJ_mol": {"ωB97M-V": -327.2, "PW6B95-D3(BJ)": -326.5, "PBE0-D3(BJ)": -318.8, "r²SCAN-D4": -331.8, "range": "13.0 kJ/mol, 4% of their mean size", "signs": "agree"}, "entropy_at_298_K_J_mol_K": -169.9, "parting": ["Ga–F 1.94 Å, order 0.48", "Al–C 4.23 Å, order 0.00"], "forming": ["Ga–C 1.94 Å, order 1.07", "Al–F 1.83 Å, order 0.58"], "other_bonds_between_the_two": ["F–Al 1.84 Å, order 0.58"], "charge_on_the_first_reactants_atoms_e": -0.1}]}], "rates": {"no_saddle": "The methods enter only by the reaction's free energy, so their agreement says nothing of the rate's error.", "°C": [100, 200, 300, 400], "log10_rate_constant_cm3_per_molecule_and_s": {"hard spheres": [-9.5, -9.5, -9.5, -9.4]}, "ωB97M-V_log10_chance_per_collision": [0.0, 0.0, 0.0, 0.0], "ωB97M-V_limited_at_300_°C_by": "the reactants' meeting, so this is only a ceiling, and the need to line up can make the real rate far lower"}, "doubts": ["Some of these results are doubtful; see the notes after them."], "notes_on_the_results": {"doubts": ["At 100 °C and 1 bar a complex's free energy in ωB97M-V is 108 kJ/mol under both the free reactants' and the products'. So once collisions have cooled it the pair can be held there, and the products may come far more slowly than this rate, which counts only free reactants."]}, "run_times": ["search over shapes, conformers and spins, with the learned potential OrbMol-v2, 4 runs (4 to 22 atoms): 18 to 98 s each on 4 vCPUs (AMD EPYC, Intel Xeon).", "ωB97X-D3(BJ) relaxations and vibrations, and single points in four functionals, in PySCF (4 atoms): 86 s on 4 vCPUs (Intel Xeon).", "ωB97X-D3(BJ) relaxations and vibrations, and single points in four functionals, in PySCF, 3 runs (10 to 22 atoms): 179 to 856 s each on 8 vCPUs (AMD EPYC, Intel Xeon).", "search for a reaction's path, with the learned potential OrbMol-v2 (26 atoms): 1,015 s on 16 vCPUs (AMD EPYC).", "ωB97X-D3(BJ) single points along a path, in PySCF (26 atoms): 823 s on 16 vCPUs (AMD EPYC).", "ωB97X-D3(BJ) relaxation of a complex, its vibrations, and single points in four functionals, in PySCF (26 atoms): 2,391 s on 16 vCPUs (AMD EPYC).", "CCSD(T) in a triple-zeta basis, and MP2 in that and a quadruple-zeta one, in PySCF (4 atoms): 91 s on 4 vCPUs (Intel Xeon).", "CCSD(T) in a triple-zeta basis, and MP2 in that and a quadruple-zeta one, in PySCF (22 atoms): 1,993 s on 32 vCPUs (AMD EPYC).", "CCSD(T) in a triple-zeta basis, and MP2 in that and a quadruple-zeta one, in PySCF (10 atoms): 478 s on 8 vCPUs (Intel Xeon).", "CCSD(T) in a triple-zeta basis, and MP2 in that and a quadruple-zeta one, in PySCF (16 atoms): 998 s on 16 vCPUs (AMD EPYC)."]}